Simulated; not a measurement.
{"material": "Fm-3m TaN(100) on I-43d Sc₄C₃(100)", "family": "metals on semiconductors and insulators", "design": {"substrate": "Sc4C3", "film": "TaN Fm-3m", "fit": 1}, "method": "One abrupt interface between two stoichiometric slabs in vacuum, at 0 K, with the film strained to the substrate. Indices are on the axes of each space group's standard setting. Each crystal was relaxed beforehand in r²SCAN+rVV10 in VASP. The learned potential PET-MAD ranked its faces and endings, and with D3 chose the arrangement, and but for magnetic metals and some other magnets set the film's thinning and inner displacements and each slab's far face, which DFT holds as they are. r²SCAN+rVV10 in our DFT code (PAW, 480 eV, dipole correction) relaxed up to 6 Å on each side of the interface, and the same atoms of each slab alone, for up to three pairs of endings. The values are those of the pair with the highest work of separation less the cost of its two cuts, which is the potential's less what the bare slabs gain in DFT. That pair's bare substrate is then looked up in a table, made once beforehand, of the slabs that this library's calculations relaxed for the same cut of that face. The lowest in the same cell and on the same k-mesh is taken, unless one on another mesh, or in a smaller cell that tiles this one, is clearly lower. Any with more paired anions is passed over. The table's slab is run as it stands, in this cell and on this k-mesh, and here it's 0.25 J/m² lower than the search's own. So the work of separation, the substrate's bare levels and the dipole are that slab's. The bare film is the search's own, and may not be its lowest. The field that carries the joined cell's band edges to the interface is still fitted with the search's own slab. Band edges are those of the unstrained bulk crystals in HSE06, plus any spin–orbit shift, lined up by the atoms' potentials in each slab's middle, and followed to the interface along any field there.", "check_against_measurements": {"summary": "The barriers were compared with published measurements on 249 pairs, whatever face was measured and with a pair's two barriers related by its measured gap, and were 0.45 eV off for electrons and 0.53 for holes (root mean square), with the largest misses on wide gaps. Their differences between two substrates under one metal beat predicting none, though for electrons only narrowly without the gaps of over 5 eV, but those between two metals on one substrate didn't: they were 0.44 eV off against 0.38, though 70% of those measured at 0.2 eV or more had the right sign. The works were compared with those of 62 pairs, mostly from liquid drops on ceramics or glass and then raised by 28% (the median by which the solid metals' calculated surface energies exceed their liquids' measured surface tensions), and were 0.76 J/m² too high on average, most of all on nitrides, SiC and diamond, and their differences were worse than predicting none (1.04 against 0.54 J/m²). The dipole is unchecked. Where two metals' barriers were calculated to differ by 0.65 eV or more, the measured difference was typically a third of that, so a ranking of metals is the calculation's, and may not hold in real contacts. The 25 electron barriers that were calculated at 0.6 eV or less, with 1.5 eV or more for holes, were 0.5 eV too low on average. About a fifth of the library was added after this comparison: most of its magnets, ordered alloys and semimetals, every crystal of over 24 atoms, and those with Pr, Nd or a noble gas. Eleven electron barriers with those metals, seven of them Cr's, were then 0.77 eV off, or 0.43 without Cr on BN, which was 2.2 eV too low. Three more were stopped unfinished.", "properties": {"electron barrier": {"bar": "missed, with an error in a change of substrate of 0.63 eV, against a bar of 0.40 and 1.31 for predicting no change", "least_change_taken_as_resolved": "0.65 eV"}, "hole barrier": {"bar": "missed, with an error in a change of substrate of 0.80 eV, against a bar of 0.40 and 1.71 for predicting no change", "least_change_taken_as_resolved": "0.8 eV"}}, "failed": {"a barrier's change between two metals on one substrate": "an error of 0.44 eV, against a bar of 0.40 and 0.38 for predicting no change", "work of separation": "an error in a change of 1.04 J/m², against a bar of 0.45 and 0.54 for predicting no change"}}, "known_limit": "Against measurements of liquid metals on crystals with a gap, this method's works of separation did worse than predicting no change. They are those of ideal, clean faces, and can be many times the measured ones, above all on diamond, SiC and nitrides.", "warnings": ["Nothing tests how far the two crystals would react in time, or whether this interface could be grown. Other faces, endings or oxygen contents can give very different values."], "caution": "Some of these results are doubtful; see the notes after them.", "substrate": {"formula": "Sc4C3", "space_group": "I-43d", "lattice_lengths_A": [7.194, 7.194, 7.194], "face": "(100)", "cells_in_the_ending": 1, "outer_planes_before_relaxing": "C, Sc₂ at 0.4 Å, C at 0.9 Å, Sc₂ at 1.4 Å (the cut goes through a plane of C₂, and leaves it partly filled, with C)", "on_the_relaxed_bare_face": "each element's outermost atom lies at a depth of 0.0 Å for Sc and 0.9 Å for C", "hse06_gap_eV": 0.97, "r2scan_rvv10_gap_without_spin_orbit_coupling_eV": 0.53, "spin_orbit_coupling_included": false, "bare_ionisation_energy_eV": 3.13, "bare_electron_affinity_eV": 2.16}, "film": {"formula": "TaN", "space_group": "Fm-3m", "lattice_lengths_A": [4.389, 4.389, 4.389], "face": "(100)", "cells_in_the_ending": 1, "outer_planes_before_relaxing": "TaN, TaN at 2.2 Å", "on_the_relaxed_bare_face": "each element's outermost atom lies at a depth of 0.0 Å for N and 0.4 Å for Ta", "note": "The lattice lengths are the unstrained crystal's, and the bare levels the strained film's.", "bare_work_function_eV": 2.8}, "fit": "5 cells of TaN(100) on 1 of Sc₄C₃(100), with [031] along [001], in 51.8 Å² and 151 atoms; the film is strained by +3.7% and +3.7% in the plane and −1.3% along its normal", "values": {"electron_barrier_eV": 0.81, "hole_barrier_eV": 0.16, "work_of_separation_J_per_m2": null, "shortest_distance_across_A": 2.02, "interface_dipole_eV": -0.17}, "standard_errors": {"electron_barrier_eV": 0.2, "hole_barrier_eV": 0.2, "interface_dipole_eV": 0.2}, "definitions": {"electron_barrier_eV": "The substrate's conduction edge less the Fermi level.", "hole_barrier_eV": "The Fermi level less the substrate's valence edge.", "work_of_separation_J_per_m2": "The energy to part the interface into two relaxed slabs, with the film still strained.", "shortest_distance_across_A": "The shortest distance between an atom of the substrate and one of the film.", "interface_dipole_eV": "How far joining raises the film's levels against the substrate's, from where a common vacuum level puts them.", "standard_errors": "Rough allowances for tied endings, a field in a slab, charge in r²SCAN's bands or a semimetal's gap on the k-mesh. They aren't statistical, and leave out the method's own error."}, "search": ["Sc₄C₃ ends, before relaxing and in one cell of its face, in C, Sc₂ at 0.4 Å, C at 0.9 Å, Sc₂ at 1.4 Å (the cut goes through a plane of C₂, and leaves it partly filled, with C)", "TaN ends, before relaxing and in one cell of its face, in TaN, TaN at 2.2 Å"], "other_endings": [], "bonding": "shortest distance across 2.02 Å (Ta–C, the film's atom first); contacts within 1.17 times their covalent radii and 0.7 Å of both atoms' shortest: Ta–C 7.7 per nm² at 2.02–2.39 Å, N–Sc 9.7 per nm² at 2.12–2.34 Å", "structure": {"cell_A": [[7.194, 0.0, 0.0], [0.0, 7.194, 0.0], [0.0, 0.0, 50.4]], "symbols": "C Sc Sc C Sc Sc C C Sc Sc C Sc Sc C C Sc Sc C Sc Sc C C Sc Sc C Sc Sc C C Sc Sc C Sc Sc C C Sc Sc C Sc Sc C C Sc Sc C Sc Sc C C Sc Sc C Sc Sc C C Sc Sc C Sc Sc C C Sc Sc C Sc Sc C C Sc Sc C Sc Sc C C Sc Sc C Sc Sc C C Sc Sc C Sc Sc C Ta N Ta N Ta N Ta N Ta N Ta N Ta N Ta N Ta N Ta N Ta N Ta N Ta N Ta N Ta N Ta N Ta N Ta N Ta N Ta N Ta N Ta N Ta N Ta N Ta N Ta N Ta N Ta N Ta N Ta N", "substrate_atoms": 91, "positions_from_the_learned_potential_A": [[6.37, 4.83, 7.99], [4.6, 5.8, 7.45], [6.26, 2.55, 7.92], [5.19, 0.57, 8.33], [3.02, 0.51, 8.95], [0.07, 6.89, 8.6], [2.95, 5.46, 9.12], [0.98, 1.9, 8.95], [3.4, 3.33, 9.55], [0.57, 4.15, 9.58], [5.49, 3.53, 10.33], [5.12, 5.69, 10.46], [5.67, 1.4, 10.63], [3.5, 1.03, 11.0], [0.06, 6.43, 10.83], [1.33, 1.52, 11.24], [2.22, 5.86, 11.31], [1.81, 3.69, 11.71], [6.8, 3.94, 12.36], [3.95, 3.26, 12.38], [6.37, 1.78, 12.78], [4.54, 5.43, 12.7], [6.83, 6.83, 13.08], [3.96, 0.36, 13.08], [1.8, 0.0, 13.62], [1.44, 2.16, 14.16], [2.16, 5.03, 14.16], [0.0, 4.5, 14.52], [3.6, 2.7, 14.52], [5.03, 5.03, 14.88], [5.76, 2.16, 14.88], [5.4, 0.0, 15.42], [3.24, 0.36, 15.96], [0.36, 6.83, 15.96], [2.7, 5.4, 16.32], [0.9, 1.8, 16.32], [3.24, 3.24, 16.68], [0.36, 3.96, 16.68], [5.4, 3.6, 17.22], [5.03, 5.76, 17.76], [5.76, 1.44, 17.76], [3.6, 0.9, 18.12], [0.0, 6.29, 18.12], [1.44, 1.44, 18.48], [2.16, 5.76, 18.48], [1.8, 3.6, 19.02], [6.83, 3.96, 19.56], [3.96, 3.24, 19.56], [6.29, 1.8, 19.92], [4.5, 5.4, 19.92], [6.83, 6.83, 20.28], [3.96, 0.36, 20.28], [1.8, 0.0, 20.82], [1.44, 2.16, 21.35], [2.16, 5.03, 21.35], [0.0, 4.5, 21.71], [3.6, 2.7, 21.71], [5.03, 5.03, 22.08], [5.76, 2.16, 22.08], [5.4, 0.0, 22.61], [3.24, 0.36, 23.15], [0.36, 6.83, 23.15], [2.7, 5.4, 23.51], [0.9, 1.8, 23.51], [3.24, 3.24, 23.87], [0.36, 3.96, 23.87], [5.4, 3.6, 24.41], [5.03, 5.76, 24.95], [5.76, 1.44, 24.95], [3.64, 0.78, 25.27], [0.01, 6.28, 25.3], [1.54, 1.34, 25.53], [2.12, 5.68, 25.85], [1.72, 3.53, 26.26], [6.62, 3.98, 26.67], [3.82, 3.36, 27.13], [6.12, 1.87, 27.18], [4.71, 5.4, 27.12], [6.73, 6.8, 27.35], [3.99, 0.31, 27.4], [1.76, 0.01, 27.89], [1.05, 2.04, 27.96], [1.56, 4.04, 29.92], [6.68, 4.74, 29.76], [3.66, 3.23, 29.62], [4.56, 5.35, 29.5], [5.84, 2.46, 29.69], [5.11, 0.3, 29.78], [2.94, 1.09, 29.95], [0.26, 6.9, 29.97], [0.83, 1.9, 30.03], [5.77, 2.58, 42.65], [6.51, 4.75, 42.95], [6.71, 4.82, 40.71], [6.0, 2.66, 40.6], [5.72, 2.54, 38.46], [6.42, 4.69, 38.51], [6.5, 4.65, 36.32], [6.05, 2.57, 36.36], [5.79, 2.53, 34.22], [6.54, 4.76, 34.15], [6.49, 4.72, 31.85], [5.86, 2.54, 32.04], [0.01, 6.9, 42.65], [0.75, 1.87, 42.95], [0.96, 1.94, 40.71], [0.25, 6.98, 40.6], [7.16, 6.86, 38.46], [0.66, 1.81, 38.51], [0.94, 1.63, 36.35], [0.18, 6.68, 36.35], [0.04, 7.07, 34.22], [0.81, 2.02, 34.25], [0.86, 1.77, 32.04], [0.05, 6.86, 32.1], [2.89, 1.15, 42.65], [3.63, 3.31, 42.95], [3.84, 3.38, 40.71], [3.13, 1.22, 40.6], [2.84, 1.1, 38.46], [3.54, 3.25, 38.51], [3.91, 3.41, 36.32], [3.19, 1.24, 36.33], [2.84, 0.99, 34.19], [3.7, 3.13, 34.11], [3.76, 3.4, 31.86], [3.03, 1.15, 32.08], [4.33, 5.46, 42.65], [5.07, 0.43, 42.95], [5.27, 0.5, 40.71], [4.56, 5.54, 40.6], [4.28, 5.42, 38.46], [4.98, 0.37, 38.51], [5.34, 0.53, 36.32], [4.54, 5.64, 36.32], [4.27, 5.38, 34.18], [5.04, 0.38, 34.15], [5.07, 0.27, 31.84], [4.48, 5.42, 31.95], [1.45, 4.02, 42.65], [2.19, 6.19, 42.95], [2.4, 6.26, 40.71], [1.69, 4.1, 40.6], [1.4, 3.98, 38.46], [2.1, 6.13, 38.51], [2.41, 6.28, 36.35], [1.57, 3.97, 36.34], [1.73, 4.03, 34.18], [2.05, 6.13, 34.23], [2.42, 6.1, 32.12], [1.52, 3.98, 32.08]], "relaxed_positions_A": [[6.37, 4.83, 7.99], [4.6, 5.8, 7.45], [6.26, 2.55, 7.92], [5.19, 0.57, 8.33], [3.02, 0.51, 8.95], [0.07, 6.89, 8.6], [2.95, 5.46, 9.12], [0.98, 1.9, 8.95], [3.4, 3.33, 9.55], [0.57, 4.15, 9.58], [5.49, 3.53, 10.33], [5.12, 5.69, 10.46], [5.67, 1.4, 10.63], [3.5, 1.03, 11.0], [0.06, 6.43, 10.83], [1.33, 1.52, 11.24], [2.22, 5.86, 11.31], [1.81, 3.69, 11.71], [6.8, 3.94, 12.36], [3.95, 3.26, 12.38], [6.37, 1.78, 12.78], [4.54, 5.43, 12.7], [6.83, 6.83, 13.08], [3.96, 0.36, 13.08], [1.8, 0.0, 13.62], [1.44, 2.16, 14.16], [2.16, 5.03, 14.16], [0.0, 4.5, 14.52], [3.6, 2.7, 14.52], [5.03, 5.03, 14.88], [5.76, 2.16, 14.88], [5.4, 0.0, 15.42], [3.24, 0.36, 15.96], [0.36, 6.83, 15.96], [2.7, 5.4, 16.32], [0.9, 1.8, 16.32], [3.24, 3.24, 16.68], [0.36, 3.96, 16.68], [5.4, 3.6, 17.22], [5.03, 5.76, 17.76], [5.76, 1.44, 17.76], [3.6, 0.9, 18.12], [0.0, 6.29, 18.12], [1.44, 1.44, 18.48], [2.16, 5.76, 18.48], [1.8, 3.6, 19.02], [6.83, 3.96, 19.56], [3.96, 3.24, 19.56], [6.29, 1.8, 19.92], [4.5, 5.4, 19.92], [6.83, 6.83, 20.28], [3.96, 0.36, 20.28], [1.8, 0.0, 20.82], [1.44, 2.16, 21.35], [2.16, 5.03, 21.35], [0.0, 4.5, 21.71], [3.6, 2.7, 21.71], [5.03, 5.03, 22.08], [5.76, 2.16, 22.08], [5.4, 0.0, 22.61], [3.24, 0.36, 23.15], [0.36, 6.83, 23.15], [2.7, 5.4, 23.51], [0.9, 1.8, 23.51], [3.24, 3.24, 23.87], [0.36, 3.96, 23.87], [5.4, 3.6, 24.41], [5.03, 5.76, 24.95], [5.76, 1.44, 24.95], [3.64, 0.78, 25.27], [-0.0, 6.29, 25.3], [1.54, 1.33, 25.54], [2.1, 5.68, 25.85], [1.73, 3.52, 26.26], [6.62, 3.99, 26.68], [3.84, 3.38, 27.21], [6.12, 1.88, 27.16], [4.71, 5.41, 27.14], [6.71, 6.84, 27.38], [3.98, 0.29, 27.41], [1.75, 0.06, 27.81], [1.08, 2.08, 28.0], [1.61, 4.05, 29.98], [6.71, 4.73, 29.83], [3.68, 3.22, 29.59], [4.59, 5.36, 29.62], [5.87, 2.46, 29.71], [5.19, 0.31, 29.79], [2.98, 1.1, 30.01], [0.32, 6.88, 30.01], [0.87, 1.9, 30.07], [5.78, 2.55, 42.68], [6.52, 4.71, 42.98], [6.73, 4.78, 40.74], [6.02, 2.63, 40.63], [5.74, 2.5, 38.5], [6.43, 4.65, 38.54], [6.32, 4.62, 36.36], [6.04, 2.52, 36.34], [5.91, 2.39, 34.18], [6.56, 4.7, 34.21], [6.49, 4.65, 31.93], [5.84, 2.54, 31.96], [0.03, 6.87, 42.68], [0.77, 1.84, 42.98], [0.98, 1.9, 40.74], [0.27, 6.94, 40.63], [7.18, 6.82, 38.5], [0.68, 1.78, 38.54], [0.99, 1.62, 36.4], [0.09, 6.67, 36.37], [-0.03, 7.06, 34.24], [0.96, 1.93, 34.28], [0.72, 1.88, 32.09], [0.15, 6.84, 32.13], [2.91, 1.11, 42.68], [3.65, 3.28, 42.98], [3.85, 3.34, 40.74], [3.14, 1.19, 40.63], [2.86, 1.07, 38.5], [3.56, 3.21, 38.54], [3.87, 3.42, 36.4], [3.21, 1.25, 36.37], [2.94, 0.94, 34.24], [3.76, 3.03, 34.2], [3.82, 3.3, 31.97], [3.02, 1.08, 32.13], [4.34, 5.43, 42.68], [5.09, 0.4, 42.98], [5.29, 0.47, 40.74], [4.58, 5.51, 40.63], [4.3, 5.38, 38.5], [4.99, 0.34, 38.54], [5.32, 0.5, 36.37], [4.38, 5.67, 36.31], [4.27, 5.3, 34.15], [4.99, 0.26, 34.19], [5.22, 0.38, 31.9], [4.51, 5.47, 31.95], [1.47, 3.99, 42.68], [2.21, 6.15, 42.98], [2.42, 6.22, 40.74], [1.7, 4.07, 40.63], [1.42, 3.94, 38.5], [2.12, 6.09, 38.54], [2.27, 6.37, 36.43], [1.54, 3.98, 36.38], [1.81, 4.06, 34.25], [2.06, 6.16, 34.3], [2.45, 6.03, 32.17], [1.54, 3.95, 32.14]], "largest_force_eV_per_A": 0.057}, "notes_on_the_results": {"warnings": ["Alone, the slab of Sc₄C₃ has states deep in its gap, as a face that isn't fully reconstructed does. Its bare levels, the dipole and the work may therefore be far from a real surface's, and so may the line-up where the crystals hardly bond.", "The Fermi level has reached r²SCAN's own valence band, whose carriers hold it back, so the barriers are less sure. The edges are read just behind the relaxed atoms.", "The joined cell has rearranged, moving an atom of Sc in Sc₄C₃ by 1.8 Å, and another search could end elsewhere.", "Alone, the slab of Sc₄C₃ has rearranged, moving an atom of C by 2.2 Å. Its bare levels are that slab's, and the work is measured against it.", "The method joins the film to the table's slab again only where under 0.5 J/m² of work is left, so this joined cell is the search's own, and may not be the lowest. A lower one would have a higher work, and could have another line-up and dipole.", "The comparison with measurements had each search's own bare slabs and joined cell, so it doesn't test a work that is found this way."], "why_null": "Values of work_of_separation_J_per_m2 that aren't known to be sound are left out."}, "run_times": ["structure search with the learned potential PET-MAD and D3 (151 atoms): 355 s on 16 vCPUs (AMD EPYC).", "r²SCAN+rVV10 potentials and edges of a bulk crystal in our DFT code (14 atoms): 11 s on 16 vCPUs (Intel Xeon).", "HSE06 band edges of a bulk crystal in our DFT code (14 atoms): 14 s on 16 vCPUs (AMD EPYC).", "r²SCAN+rVV10 relaxation of a slab in our DFT code, 3 runs (60 to 151 atoms): 86 to 592 s each on 16 vCPUs (AMD EPYC, Intel Xeon).", "r²SCAN+rVV10 single point of a slab in our DFT code (151 atoms): 425 s on 60 vCPUs (Intel Xeon).", "r²SCAN+rVV10 single point of a slab in our DFT code, 2 runs (60 to 91 atoms): 74 to 225 s each on 16 vCPUs (AMD EPYC).", "r²SCAN+rVV10 single point of the table's slab in our DFT code (91 atoms): 714 s on 16 vCPUs (Intel Xeon).", "HSE06 band edges of Sc₄C₃, at listed points and over the zone, in our DFT code (14 atoms): 19 s on 16 vCPUs (Intel Xeon)."]}